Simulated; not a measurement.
{"material": "P6₃/mmc Mg(0001) on P-3m1 Pd₃P₂S₈(0001)", "family": "metals on semiconductors and insulators", "design": {"substrate": "Pd3P2S8", "film": "Mg", "fit": 1}, "method": "One abrupt interface between two stoichiometric slabs in vacuum, at 0 K, with the film strained to the substrate. Indices are on the axes of each space group's standard setting. Each crystal was relaxed beforehand in r²SCAN+rVV10 in VASP. The learned potential PET-MAD ranked its faces and endings, and with D3 chose the arrangement, and but for magnetic metals and some other magnets set the film's thinning and inner displacements and each slab's far face, which DFT holds as they are. r²SCAN+rVV10 in our DFT code (PAW, 480 eV, dipole correction) relaxed up to 6 Å on each side of the interface, and the same atoms of each slab alone, for up to three pairs of endings. The values are those of the pair with the highest work of separation less the cost of its two cuts, which is the potential's less what the bare slabs gain in DFT. Band edges are those of the unstrained bulk crystals in HSE06, plus any spin–orbit shift from r²SCAN in VASP, lined up by the atoms' potentials in each slab's middle, and followed to the interface along any field there.", "check_against_measurements": {"summary": "The barriers were compared with published measurements on 249 pairs, whatever face was measured and with a pair's two barriers related by its measured gap, and were 0.45 eV off for electrons and 0.53 for holes (root mean square), with the largest misses on wide gaps. Their differences between two substrates under one metal beat predicting none, though for electrons only narrowly without the gaps of over 5 eV, but those between two metals on one substrate didn't: they were 0.44 eV off against 0.38, though 70% of those measured at 0.2 eV or more had the right sign. The works were compared with those of 62 pairs, mostly from liquid drops on ceramics or glass and then raised by 28% (the median by which the solid metals' calculated surface energies exceed their liquids' measured surface tensions), and were 0.76 J/m² too high on average, most of all on nitrides, SiC and diamond, and their differences were worse than predicting none (1.04 against 0.54 J/m²). The dipole is unchecked. Where two metals' barriers were calculated to differ by 0.65 eV or more, the measured difference was typically a third of that, so a ranking of metals is the calculation's, and may not hold in real contacts. The 25 electron barriers that were calculated at 0.6 eV or less, with 1.5 eV or more for holes, were 0.5 eV too low on average. About a fifth of the library was added after this comparison: most of its magnets, ordered alloys and semimetals, every crystal of over 24 atoms, and those with Pr, Nd or a noble gas. Eleven electron barriers with those metals, seven of them Cr's, were then 0.77 eV off, or 0.43 without Cr on BN, which was 2.2 eV too low. Three more were stopped unfinished.", "properties": {"electron barrier": {"bar": "missed, with an error in a change of substrate of 0.63 eV, against a bar of 0.40 and 1.31 for predicting no change", "least_change_taken_as_resolved": "0.65 eV"}, "hole barrier": {"bar": "missed, with an error in a change of substrate of 0.80 eV, against a bar of 0.40 and 1.71 for predicting no change", "least_change_taken_as_resolved": "0.8 eV"}}, "failed": {"a barrier's change between two metals on one substrate": "an error of 0.44 eV, against a bar of 0.40 and 0.38 for predicting no change", "work of separation": "an error in a change of 1.04 J/m², against a bar of 0.45 and 0.54 for predicting no change"}}, "known_limit": "Against measurements of liquid metals on crystals with a gap, this method's works of separation did worse than predicting no change. They are those of ideal, clean faces, and can be many times the measured ones, above all on diamond, SiC and nitrides.", "warnings": ["Nothing tests how far the two crystals would react in time, or whether this interface could be grown. Other faces, endings or oxygen contents can give very different values."], "caution": "Some of these results are doubtful; see the notes after them.", "substrate": {"formula": "Pd3P2S8", "space_group": "P-3m1", "lattice_lengths_A": [6.863, 6.863, 7.261], "face": "(0001)", "cells_in_the_ending": 1, "outer_planes_before_relaxing": "S, P at 1.9 Å, S₃ at 3.0 Å", "on_the_relaxed_bare_face": "each element's outermost atom lies at a depth of 0.0 Å for S, 1.9 Å for P and 4.3 Å for Pd", "hse06_gap_eV": 2.52, "r2scan_rvv10_gap_without_spin_orbit_coupling_eV": 1.69, "spin_orbit_coupling_included": true, "bare_ionisation_energy_eV": 7.01, "bare_electron_affinity_eV": 4.49}, "film": {"formula": "Mg", "space_group": "P6_3/mmc", "lattice_lengths_A": [3.142, 3.142, 5.236], "face": "(0001)", "cells_in_the_ending": 1, "outer_planes_before_relaxing": "Mg, Mg at 2.6 Å", "note": "The lattice lengths are the unstrained crystal's, and the bare levels the strained film's.", "bare_work_function_eV": 3.87}, "fit": "19 cells of Mg(0001) on 4 of Pd₃P₂S₈(0001), with [8-1-70] along [11-20], in 163.2 Å² and 251 atoms; the film is strained by +0.2% and +0.2% in the plane and +0.0% along its normal", "values": {"electron_barrier_eV": 0.51, "hole_barrier_eV": 2.01, "work_of_separation_J_per_m2": 0.66, "shortest_distance_across_A": 2.38, "interface_dipole_eV": -1.13}, "standard_errors": {}, "definitions": {"electron_barrier_eV": "The substrate's conduction edge less the Fermi level.", "hole_barrier_eV": "The Fermi level less the substrate's valence edge.", "work_of_separation_J_per_m2": "The energy to part the interface into two relaxed slabs, with the film still strained.", "shortest_distance_across_A": "The shortest distance between an atom of the substrate and one of the film.", "interface_dipole_eV": "How far joining raises the film's levels against the substrate's, from where a common vacuum level puts them."}, "search": ["the learned potential PET-MAD, with D3's dispersion, relaxed 32 placings, and has a work of separation of 0.51 J/m² for this one", "Pd₃P₂S₈ ends, before relaxing and in one cell of its face, in S, P at 1.9 Å, S₃ at 3.0 Å", "Mg ends, before relaxing and in one cell of its face, in Mg, Mg at 2.6 Å"], "other_endings": [], "bonding": "shortest distance across 2.38 Å (Mg–S, the film's atom first); contacts within 1.17 times their covalent radii and 0.7 Å of both atoms' shortest: Mg–S 9.2 per nm² at 2.38–2.64 Å, Mg–P 1.8 per nm² at 2.77–2.78 Å", "structure": {"cell_A": [[13.726, 0.0, 0.0], [-6.863, 11.887, 0.0], [0.0, 0.0, 50.4]], "symbols": "S P S S S Pd Pd Pd S S S P S S P S S S Pd Pd Pd S S S P S S P S S S Pd Pd Pd S S S P S S P S S S Pd Pd Pd S S S P S S P S S S Pd Pd Pd S S S P S S P S S S Pd Pd Pd S S S P S S P S S S Pd Pd Pd S S S P S S P S S S Pd Pd Pd S S S P S S P S S S Pd Pd Pd S S S P S S P S S S Pd Pd Pd S S S P S S P S S S Pd Pd Pd S S S P S S P S S S Pd Pd Pd S S S P S Mg Mg Mg Mg Mg Mg Mg Mg Mg Mg Mg Mg Mg Mg Mg Mg Mg Mg Mg Mg Mg Mg Mg Mg Mg Mg Mg Mg Mg Mg Mg Mg Mg Mg Mg Mg Mg Mg Mg Mg Mg Mg Mg Mg Mg Mg Mg Mg Mg Mg Mg Mg Mg Mg Mg Mg Mg Mg Mg Mg Mg Mg Mg Mg Mg Mg Mg Mg Mg Mg Mg Mg Mg Mg Mg Mg Mg Mg Mg Mg Mg Mg Mg Mg Mg Mg Mg Mg Mg Mg Mg Mg Mg Mg Mg", "substrate_atoms": 156, "positions_from_the_learned_potential_A": [[3.43, 1.98, 7.58], [3.43, 1.99, 9.48], [3.43, 3.82, 10.54], [1.84, 1.07, 10.54], [5.02, 1.07, 10.55], [5.15, 2.98, 11.9], [1.71, 2.98, 11.9], [-0.0, 5.94, 11.9], [0.0, 2.13, 13.25], [1.58, 4.88, 13.25], [-1.59, 4.88, 13.26], [-0.0, 3.96, 14.31], [3.43, 1.98, 14.84], [-0.0, 3.96, 16.22], [3.43, 1.98, 16.74], [3.43, 3.81, 17.8], [1.85, 1.07, 17.8], [5.02, 1.07, 17.8], [5.15, 2.97, 19.16], [1.72, 2.97, 19.16], [-0.0, 5.94, 19.16], [-0.0, 2.13, 20.52], [1.59, 4.88, 20.52], [-1.59, 4.88, 20.52], [-0.0, 3.96, 21.57], [3.43, 1.98, 22.1], [-0.0, 3.96, 23.48], [3.43, 1.98, 24.0], [3.43, 3.82, 25.05], [1.84, 1.06, 25.05], [5.02, 1.06, 25.05], [5.1, 2.95, 26.41], [1.75, 2.94, 26.4], [0.0, 5.94, 26.5], [0.03, 2.0, 27.73], [1.66, 4.86, 27.84], [-1.58, 4.83, 27.95], [0.09, 3.82, 28.68], [0.35, 3.47, 30.71], [-0.0, 7.92, 7.58], [0.0, 7.93, 9.48], [0.0, 9.76, 10.54], [-1.59, 7.01, 10.54], [1.59, 7.01, 10.55], [1.72, 8.92, 11.9], [-1.72, 8.92, 11.9], [3.43, 0.0, 11.9], [-3.43, 8.07, 13.25], [-1.85, 10.82, 13.25], [-5.02, 10.82, 13.26], [-3.43, 9.91, 14.31], [-0.0, 7.92, 14.84], [-3.43, 9.91, 16.22], [-0.0, 7.92, 16.74], [-0.0, 9.76, 17.8], [-1.59, 7.01, 17.8], [1.59, 7.01, 17.8], [1.72, 8.92, 19.16], [-1.72, 8.92, 19.16], [-3.43, 11.89, 19.16], [-3.43, 8.07, 20.52], [-1.85, 10.82, 20.52], [-5.02, 10.82, 20.52], [-3.43, 9.91, 21.57], [-0.0, 7.92, 22.1], [-3.43, 9.91, 23.48], [-0.0, 7.92, 24.0], [0.0, 9.74, 25.09], [-1.57, 7.0, 25.14], [1.56, 6.99, 25.13], [1.68, 8.89, 26.46], [-1.68, 8.91, 26.47], [3.44, 0.05, 26.41], [-3.39, 8.1, 27.95], [-1.75, 10.91, 27.73], [-5.04, 10.89, 27.84], [-3.36, 10.05, 28.68], [-3.19, 10.47, 30.71], [10.29, 1.98, 7.58], [10.3, 1.99, 9.48], [10.3, 3.82, 10.54], [8.71, 1.07, 10.54], [11.88, 1.07, 10.55], [-1.71, 2.98, 11.9], [8.57, 2.98, 11.9], [6.86, 5.94, 11.9], [6.86, 2.13, 13.25], [8.45, 4.88, 13.25], [5.28, 4.88, 13.26], [6.86, 3.96, 14.31], [10.29, 1.98, 14.84], [6.86, 3.96, 16.22], [10.29, 1.98, 16.74], [10.29, 3.81, 17.8], [8.71, 1.07, 17.8], [11.88, 1.07, 17.8], [12.01, 2.97, 19.16], [8.58, 2.97, 19.16], [6.86, 5.94, 19.16], [6.86, 2.13, 20.52], [8.45, 4.88, 20.52], [5.28, 4.88, 20.52], [6.86, 3.96, 21.57], [10.29, 1.98, 22.1], [6.86, 3.96, 23.48], [10.29, 1.98, 24.0], [10.28, 3.8, 25.14], [8.71, 1.09, 25.12], [11.87, 1.07, 25.09], [11.98, 2.94, 26.47], [8.58, 2.97, 26.5], [6.85, 5.98, 26.47], [6.81, 2.07, 27.83], [8.4, 4.9, 27.95], [5.15, 4.92, 27.73], [6.7, 3.95, 28.68], [6.24, 3.9, 30.71], [6.86, 7.92, 7.58], [6.86, 7.93, 9.48], [6.87, 9.76, 10.54], [5.27, 7.01, 10.54], [8.45, 7.01, 10.55], [-5.15, 8.92, 11.9], [5.14, 8.92, 11.9], [10.29, 0.0, 11.9], [3.43, 8.07, 13.25], [5.02, 10.82, 13.25], [1.84, 10.82, 13.26], [3.43, 9.91, 14.31], [6.86, 7.92, 14.84], [3.43, 9.91, 16.22], [6.86, 7.92, 16.74], [6.86, 9.76, 17.8], [5.28, 7.01, 17.8], [8.45, 7.01, 17.8], [-5.15, 8.92, 19.16], [5.15, 8.92, 19.16], [10.29, 0.0, 19.16], [3.43, 8.07, 20.52], [5.02, 10.82, 20.52], [1.85, 10.82, 20.52], [3.43, 9.91, 21.57], [6.86, 7.92, 22.1], [3.43, 9.91, 23.48], [6.86, 7.92, 24.0], [6.89, 9.74, 25.13], [5.28, 7.01, 25.09], [8.45, 7.03, 25.14], [8.57, 8.92, 26.51], [5.18, 8.89, 26.46], [10.3, 0.04, 26.46], [3.42, 8.01, 27.83], [5.07, 10.84, 27.83], [1.8, 10.85, 27.83], [3.43, 9.91, 28.66], [3.42, 9.92, 30.72], [1.97, 6.58, 42.82], [0.17, 6.37, 40.21], [1.97, 6.58, 37.61], [0.18, 6.37, 35.08], [1.98, 6.58, 32.5], [7.39, 7.21, 42.82], [5.58, 7.0, 40.21], [7.39, 7.21, 37.61], [5.59, 6.99, 35.04], [7.4, 7.25, 32.47], [4.5, 8.46, 42.82], [2.7, 8.25, 40.21], [4.5, 8.46, 37.61], [2.71, 8.26, 35.0], [4.57, 8.4, 32.41], [1.61, 9.71, 42.82], [-0.19, 9.5, 40.21], [1.61, 9.71, 37.61], [-0.2, 9.5, 35.04], [1.52, 9.68, 32.42], [-0.92, 7.83, 42.82], [-2.72, 7.62, 40.21], [-0.92, 7.83, 37.61], [-2.7, 7.6, 35.05], [-0.88, 7.81, 32.47], [-3.81, 9.09, 42.82], [8.11, 8.87, 40.21], [-3.81, 9.09, 37.61], [8.11, 8.89, 35.08], [-3.86, 8.93, 32.54], [7.03, 10.34, 42.82], [5.22, 10.12, 40.21], [7.03, 10.34, 37.61], [5.21, 10.13, 35.0], [7.04, 10.34, 32.5], [4.14, 11.59, 42.82], [2.33, 11.38, 40.21], [4.14, 11.59, 37.61], [2.34, 11.37, 35.0], [4.16, 11.68, 32.41], [8.11, 0.95, 42.82], [6.31, 0.74, 40.21], [8.11, 0.95, 37.61], [6.29, 0.74, 35.04], [8.11, 0.96, 32.5], [5.22, 2.2, 42.82], [3.42, 1.99, 40.21], [5.22, 2.2, 37.61], [3.42, 1.99, 35.05], [5.21, 2.17, 32.41], [-1.28, 10.96, 42.82], [-3.08, 10.75, 40.21], [-1.28, 10.96, 37.61], [-3.08, 10.76, 34.97], [-1.21, 10.98, 32.36], [2.7, 0.33, 42.82], [0.89, 0.11, 40.21], [2.69, 0.33, 37.61], [0.9, 0.12, 35.04], [2.68, 0.35, 32.41], [-0.19, 1.58, 42.82], [11.73, 1.37, 40.21], [-0.2, 1.58, 37.61], [11.73, 1.37, 35.04], [-0.22, 1.51, 32.35], [10.64, 2.83, 42.82], [8.84, 2.62, 40.21], [10.64, 2.83, 37.61], [8.83, 2.6, 35.08], [10.6, 2.81, 32.47], [7.75, 4.08, 42.82], [5.95, 3.87, 40.21], [7.75, 4.08, 37.61], [5.94, 3.87, 34.97], [7.9, 4.11, 32.54], [4.86, 5.33, 42.82], [3.06, 5.12, 40.21], [4.86, 5.33, 37.61], [3.06, 5.11, 35.04], [4.82, 5.39, 32.35], [2.33, 3.46, 42.82], [0.53, 3.24, 40.21], [2.33, 3.46, 37.61], [0.53, 3.23, 34.97], [2.37, 3.46, 32.42], [-0.56, 4.71, 42.82], [-2.36, 4.49, 40.21], [-0.56, 4.71, 37.61], [-2.39, 4.48, 35.05], [-0.66, 4.82, 32.54], [10.28, 5.96, 42.82], [8.47, 5.75, 40.21], [10.28, 5.96, 37.61], [8.48, 5.78, 35.05], [10.28, 5.96, 32.41]], "relaxed_positions_A": [[3.43, 1.98, 7.58], [3.43, 1.99, 9.48], [3.43, 3.82, 10.54], [1.84, 1.07, 10.54], [5.02, 1.07, 10.55], [5.15, 2.98, 11.9], [1.71, 2.98, 11.9], [-0.0, 5.94, 11.9], [0.0, 2.13, 13.25], [1.58, 4.88, 13.25], [-1.59, 4.88, 13.26], [0.0, 3.96, 14.31], [3.43, 1.98, 14.84], [0.0, 3.96, 16.22], [3.43, 1.98, 16.74], [3.43, 3.81, 17.8], [1.85, 1.07, 17.8], [5.02, 1.07, 17.8], [5.15, 2.97, 19.16], [1.72, 2.97, 19.16], [0.0, 5.94, 19.16], [0.0, 2.13, 20.52], [1.59, 4.88, 20.52], [-1.59, 4.88, 20.52], [0.0, 3.96, 21.57], [3.43, 1.98, 22.1], [0.0, 3.96, 23.48], [3.43, 1.98, 24.0], [3.44, 3.8, 25.15], [1.86, 1.08, 25.15], [5.0, 1.07, 25.15], [5.18, 2.98, 26.52], [1.69, 2.99, 26.52], [-0.02, 5.97, 26.42], [-0.09, 2.24, 27.91], [1.52, 4.91, 27.89], [-1.66, 4.95, 27.73], [-0.15, 4.12, 28.99], [1.19, 2.5, 31.16], [-0.0, 7.92, 7.58], [0.0, 7.93, 9.48], [0.0, 9.76, 10.54], [-1.59, 7.01, 10.54], [1.59, 7.01, 10.55], [1.72, 8.92, 11.9], [-1.72, 8.92, 11.9], [3.43, 0.0, 11.9], [-3.43, 8.07, 13.25], [-1.85, 10.82, 13.25], [-5.02, 10.82, 13.26], [-3.43, 9.91, 14.31], [0.0, 7.92, 14.84], [-3.43, 9.91, 16.22], [0.0, 7.92, 16.74], [0.0, 9.76, 17.8], [-1.59, 7.01, 17.8], [1.59, 7.01, 17.8], [1.72, 8.92, 19.16], [-1.72, 8.92, 19.16], [-3.43, 11.89, 19.16], [-3.43, 8.07, 20.52], [-1.85, 10.82, 20.52], [-5.02, 10.82, 20.52], [-3.43, 9.91, 21.57], [0.0, 7.92, 22.1], [-3.43, 9.91, 23.48], [0.0, 7.92, 24.0], [-0.02, 9.75, 25.09], [-1.59, 6.99, 25.02], [1.59, 7.01, 25.06], [1.69, 8.9, 26.43], [-1.74, 8.87, 26.43], [3.42, -0.03, 26.52], [-3.46, 7.98, 27.74], [-1.9, 10.69, 27.91], [-5.01, 10.74, 27.9], [-3.48, 9.7, 29.0], [-2.77, 11.7, 31.16], [10.29, 1.98, 7.58], [10.3, 1.99, 9.48], [10.3, 3.82, 10.54], [8.71, 1.07, 10.54], [11.88, 1.07, 10.55], [-1.71, 2.98, 11.9], [8.57, 2.98, 11.9], [6.86, 5.94, 11.9], [6.86, 2.13, 13.25], [8.45, 4.88, 13.25], [5.28, 4.88, 13.26], [6.86, 3.96, 14.31], [10.29, 1.98, 14.84], [6.86, 3.96, 16.22], [10.29, 1.98, 16.74], [10.29, 3.81, 17.8], [8.71, 1.07, 17.8], [11.88, 1.07, 17.8], [12.01, 2.97, 19.16], [8.58, 2.97, 19.16], [6.86, 5.94, 19.16], [6.86, 2.13, 20.52], [8.45, 4.88, 20.52], [5.28, 4.88, 20.52], [6.86, 3.96, 21.57], [10.29, 1.98, 22.1], [6.86, 3.96, 23.48], [10.29, 1.98, 24.0], [10.28, 3.82, 25.02], [8.71, 1.06, 25.07], [11.88, 1.08, 25.08], [11.98, 3.02, 26.43], [8.61, 2.98, 26.43], [6.92, 5.95, 26.43], [6.93, 2.18, 27.9], [8.55, 4.91, 27.74], [5.41, 4.9, 27.9], [7.06, 4.02, 28.99], [4.98, 3.66, 31.16], [6.86, 7.92, 7.58], [6.86, 7.93, 9.48], [6.87, 9.76, 10.54], [5.27, 7.01, 10.54], [8.45, 7.01, 10.55], [-5.15, 8.92, 11.9], [5.14, 8.92, 11.9], [10.29, 0.0, 11.9], [3.43, 8.07, 13.25], [5.02, 10.82, 13.25], [1.84, 10.82, 13.26], [3.43, 9.91, 14.31], [6.86, 7.92, 14.84], [3.43, 9.91, 16.22], [6.86, 7.92, 16.74], [6.86, 9.76, 17.8], [5.28, 7.01, 17.8], [8.45, 7.01, 17.8], [-5.15, 8.92, 19.16], [5.15, 8.92, 19.16], [10.29, 0.0, 19.16], [3.43, 8.07, 20.52], [5.02, 10.82, 20.52], [1.85, 10.82, 20.52], [3.43, 9.91, 21.57], [6.86, 7.92, 22.1], [3.43, 9.91, 23.48], [6.86, 7.92, 24.0], [6.86, 9.76, 25.07], [5.29, 7.0, 25.09], [8.47, 7.02, 25.02], [8.57, 8.89, 26.43], [5.18, 8.9, 26.43], [10.3, 0.03, 26.43], [3.43, 8.03, 27.8], [5.06, 10.85, 27.81], [1.81, 10.84, 27.8], [3.43, 9.91, 28.67], [3.42, 9.89, 30.7], [1.97, 6.58, 42.85], [0.17, 6.37, 40.23], [1.97, 6.58, 37.64], [0.15, 6.33, 35.02], [1.99, 6.59, 32.55], [7.39, 7.21, 42.85], [5.59, 7.0, 40.23], [7.39, 7.21, 37.64], [5.66, 7.04, 35.11], [7.51, 7.33, 32.32], [4.5, 8.46, 42.85], [2.7, 8.25, 40.23], [4.5, 8.46, 37.64], [2.73, 8.25, 35.07], [4.61, 8.48, 32.51], [1.61, 9.71, 42.85], [-0.19, 9.5, 40.23], [1.61, 9.71, 37.64], [-0.2, 9.43, 35.11], [1.59, 9.61, 32.53], [-0.92, 7.83, 42.85], [-2.72, 7.62, 40.23], [-0.92, 7.83, 37.64], [-2.75, 7.67, 34.85], [-0.87, 7.66, 32.31], [-3.8, 9.09, 42.85], [8.12, 8.87, 40.23], [-3.81, 9.09, 37.64], [8.16, 8.9, 35.02], [-3.75, 9.32, 31.73], [7.03, 10.34, 42.85], [5.23, 10.12, 40.23], [7.03, 10.34, 37.64], [5.22, 10.16, 35.06], [7.01, 10.34, 32.54], [4.14, 11.59, 42.85], [2.34, 11.38, 40.23], [4.14, 11.59, 37.64], [2.31, 11.37, 35.07], [4.06, 11.64, 32.51], [8.12, 0.95, 42.85], [6.31, 0.74, 40.23], [8.11, 0.95, 37.64], [6.32, 0.71, 35.09], [8.12, 0.92, 32.55], [5.23, 2.2, 42.85], [3.42, 1.99, 40.23], [5.23, 2.2, 37.64], [3.42, 2.0, 35.09], [5.19, 1.67, 32.46], [-1.28, 10.96, 42.85], [-3.08, 10.75, 40.23], [-1.28, 10.96, 37.64], [-3.1, 10.77, 35.02], [-1.06, 10.7, 32.53], [2.7, 0.33, 42.85], [0.89, 0.11, 40.23], [2.7, 0.33, 37.64], [0.85, 0.13, 35.1], [2.25, 0.61, 32.46], [-0.19, 1.58, 42.85], [11.73, 1.37, 40.23], [-0.19, 1.58, 37.64], [11.65, 1.42, 35.1], [-0.53, 1.51, 32.53], [10.64, 2.83, 42.85], [8.84, 2.62, 40.23], [10.64, 2.83, 37.64], [8.8, 2.67, 35.01], [10.48, 2.86, 32.3], [7.75, 4.08, 42.85], [5.95, 3.87, 40.23], [7.75, 4.08, 37.64], [5.95, 3.85, 35.02], [7.53, 4.01, 31.73], [4.86, 5.33, 42.85], [3.06, 5.12, 40.23], [4.86, 5.33, 37.64], [3.09, 5.14, 35.09], [4.99, 5.63, 32.55], [2.34, 3.45, 42.85], [0.53, 3.24, 40.23], [2.34, 3.45, 37.64], [0.55, 3.26, 35.02], [2.81, 3.68, 32.45], [-0.55, 4.71, 42.85], [-2.36, 4.49, 40.23], [-0.55, 4.71, 37.64], [-2.32, 4.51, 34.86], [-0.39, 4.52, 31.72], [10.28, 5.96, 42.85], [8.48, 5.74, 40.23], [10.28, 5.96, 37.64], [8.46, 5.71, 34.87], [10.27, 5.94, 32.16]], "largest_force_eV_per_A": 0.035}, "notes_on_the_results": {"warnings": ["The joined cell has rearranged, moving an atom of S in Pd₃P₂S₈ by 2.0 Å, and another search could end elsewhere.", "The crystals have begun to react or mix, and the values include that. These atoms have lost at least half of their shortest bonds to their own crystal, and are bonded to the other: 3 S of Pd₃P₂S₈ (from P to Mg)."]}, "run_times": ["structure search with the learned potential PET-MAD and D3 (251 atoms): 613 s on 16 vCPUs (AMD EPYC).", "r²SCAN+rVV10 potentials and edges of a bulk crystal in our DFT code (13 atoms): 12 s on 16 vCPUs (Intel Xeon).", "HSE06 band edges of a bulk crystal in our DFT code (13 atoms): 12 s on 16 vCPUs (AMD EPYC).", "r²SCAN+rVV10 relaxation of a slab in our DFT code, 3 runs (95 to 251 atoms): 41 to 1,563 s each on 16 vCPUs (AMD EPYC, Intel Xeon).", "r²SCAN+rVV10 single point of a slab in our DFT code, 2 runs (156 to 251 atoms): 163 to 467 s each on 60 vCPUs (AMD EPYC).", "r²SCAN+rVV10 single point of a slab in our DFT code (95 atoms): 98 s on 16 vCPUs (AMD EPYC)."]}